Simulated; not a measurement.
{"formula": "GaRhS3", "space_group": "Pnma", "property": "lattice thermal conductivity", "of": {"temperature_K": 600}, "method": {"name": "the phonons' Boltzmann equation with three-phonon, four-phonon and isotope scattering, and wave-like tunnelling between branches, on forces from r²SCAN", "program": "The DFT code, phono3py 4.13 and FourPhonon 1.3, with our own scripts for the force constants", "known_error": "In our test of r²SCAN near 300 K on 44 crystals that are bonded in three dimensions, it lay typically 13% above single crystals' measured values and 50% above polycrystals', and one in ten was off by a factor of 2."}, "notes": ["The crystal is taken as perfectly ordered, and any mixing of its elements on one kind of site, as in a solid solution, would usually lower the conductivity, and greatly if their masses differ widely.", "The conductivity is a mean over directions, for the perfect lattice as it is at 0 K, whether or not that survives to this temperature.", "The force constants were fitted to the forces in 70 randomly displaced supercells, with Born charges found by perturbation theory with r²SCAN.", "The strongest bonds set the cubic forces' share, which says little of a loosely held atom.", "The carriers' medians are weighted by the heat that each mode carries, and that of the free path needn't be the product of the other two. These medians follow whichever modes still carry the heat, so more scattering can raise them.", "The carriers' speed along a direction is only its part that way, and the figures that name no direction are of the mean.", "Branches are counted from the lowest at each wavevector.", "The phonons' mesh has 325 wavevectors, and a listed mode's share of the heat is that of all its equivalent wavevectors together. The modes nearest Γ also stand for the longer waves that the mesh misses, so their shares, and those of the lowest frequencies, depend on the mesh.", "Tunnelling between branches is in the conductivity, and is left out of the shares of the heat and of the medians.", "The grains' walls are taken to scatter every phonon. The values by axis within one grain include tunnelling.", "An element's sites are numbered in the order in which the structure lists them.", "Wavevectors q are in the reciprocal axes of the conventional cell.", "The remaining notes are on the crystal's structure and ground state.", "The gap in r²SCAN is typically 20 to 30% too narrow, by our tests."], "values": {"conductivity_W_per_m_K": 9.8, "conductivity_by_axis_W_per_m_K": {"a": 4.5, "b": 20, "c": 5.0}, "isotopically_pure_conductivity_W_per_m_K": 9.9, "conductivity_in_100_nm_grains_W_per_m_K": 6.1, "conductivity_by_axis_within_one_100_nm_grain_W_per_m_K": {"a": 2.3, "b": 13, "c": 2.8}, "frequency_below_which_heat_is_carried_in_100_nm_grains_cm-1": {"50%": 83, "90%": 145}, "percent_of_heat_by_the_lowest_three_branches_in_100_nm_grains": 33, "lattice_thermal_diffusivity_mm2_per_s": 5.1, "isochoric_heat_capacity_MJ_per_m3_K": 1.92, "heat_carriers": {"median_free_path_nm": 44, "median_speed_km_per_s": 2.4, "median_lifetime_ps": 17, "percent_of_heat_capacity_that_carries_half_the_heat": 2.5}, "heat_carriers_along_the_best_direction": {"median_speed_km_per_s": 2.2, "median_lifetime_ps": 14, "percent_of_heat_capacity_that_carries_half_the_heat": 2.6}, "heat_carriers_along_the_worst_direction": {"median_speed_km_per_s": 1.6, "median_lifetime_ps": 35, "percent_of_heat_capacity_that_carries_half_the_heat": 0.28}, "frequency_below_which_heat_is_carried_cm-1": {"50%": 61, "90%": 130}, "percent_of_heat_by_frequency_cm-1": {"0 to 20": 10, "20 to 40": 19, "40 to 60": 21, "60 to 80": 12, "80 to 100": 15, "100 to 120": 10, "120 to 140": 6, "140 to 160": 3, "over 160": 4}, "percent_of_heat_by_branch": {"1": 20, "2": 16, "3": 8, "4": 13, "5": 6, "6": 5, "7 to 60": 32}, "modes_that_carry_the_most_heat": [{"branch": 4, "at": "q = (0, 1/13, 0)", "equivalent_wavevectors": 2, "frequency_cm-1": 42, "speed_km_per_s": 5.4, "lifetime_ps": 56, "percent_of_heat": 2.2}, {"branch": 4, "at": "q = (0, 1/13, 1/5)", "equivalent_wavevectors": 4, "frequency_cm-1": 45, "speed_km_per_s": 4.8, "lifetime_ps": 42, "percent_of_heat": 2.1}, {"branch": 4, "at": "q = (1/5, 1/13, 0)", "equivalent_wavevectors": 4, "frequency_cm-1": 47, "speed_km_per_s": 4.6, "lifetime_ps": 35, "percent_of_heat": 1.6}, {"branch": 4, "at": "q = (1/5, 1/13, 1/5)", "equivalent_wavevectors": 8, "frequency_cm-1": 50, "speed_km_per_s": 3.8, "lifetime_ps": 30, "percent_of_heat": 1.6}, {"branch": 1, "at": "q = (0, 0, 1/5)", "equivalent_wavevectors": 2, "frequency_cm-1": 13, "speed_km_per_s": 2.3, "lifetime_ps": 300, "percent_of_heat": 1.6}, {"branch": 1, "at": "q = (1/5, 1/13, 1/5)", "equivalent_wavevectors": 8, "frequency_cm-1": 22, "speed_km_per_s": 2.3, "lifetime_ps": 74, "percent_of_heat": 1.5}, {"branch": 2, "at": "q = (1/5, 0, 0)", "equivalent_wavevectors": 2, "frequency_cm-1": 19, "speed_km_per_s": 2.8, "lifetime_ps": 140, "percent_of_heat": 1.4}, {"branch": 2, "at": "q = (0, 0, 1/5)", "equivalent_wavevectors": 2, "frequency_cm-1": 16, "speed_km_per_s": 2.7, "lifetime_ps": 180, "percent_of_heat": 1.3}], "heat_capacity_weighted_anharmonic_linewidth_percent_of_frequency": 1.3, "cubic_forces_at_classical_thermal_displacements_percent_of_harmonic": 21, "four_phonon_percent_of_heat_carrying_phonons_scattering": 10, "tunnelling_percent_of_conductivity": 1}, "structure": {"cell": {"a": 9.698, "b": 3.613, "c": 11.928}, "sites": [["Ga", "4c", 0.2435, 0.25, 0.204], ["Rh", "4c", 0.4058, 0.25, 0.8928], ["S", "4c", 0.2586, 0.25, 0.3941], ["S", "4c", 0.3997, 0.25, 0.6901], ["S", "4c", 0.4351, 0.25, 0.0913]], "relaxed_in": "r²SCAN", "starting_structure": "a guess, made by putting other elements into another crystal's structure, and relaxing or resizing it with learned potentials"}, "ground_state": {"method": "r²SCAN", "program": "dft", "energy_above_hull_meV_per_atom": 0, "magnetic_order": "none"}, "notes_on_the_results": {"notes": ["The conductivity would be 13% higher without four-phonon scattering, and 5% lower in the relaxation-time approximation.", "Our own correction for the longest sound waves, which phono3py's mesh samples poorly, gives 10% of the conductivity.", "By the fitted force constants, the lowest optical mode at Γ is 32 cm⁻¹, with 47% of its kinetic energy on Ga, 35% on S (17% on S2 and 13% on S1) and 18% on Rh; and the lowest mode of the waves that double the cell, at q = (1/2, 0, 1/2), is 29 cm⁻¹, with 44% of its kinetic energy on Rh, 37% on S (15% on S3 and 11% on S1) and 19% on Ga. Under 40 cm⁻¹ the fit can be off by tens of cm⁻¹, and can hide a weak instability. A mode can be low because its atoms are heavy, so these shares needn't show which atom is held most loosely.", "A separate calculation of its harmonic spectrum, by frozen waves, found no imaginary mode at its own wavevectors."]}, "run_times": {"this_property": ["Drawing of randomly displaced supercells: 2 s on 4 vCPUs (AMD EPYC).", "r²SCAN single point, 74 runs: from 9 s (60 atoms, 2×2×2 k-mesh) to 49 s (100 atoms, 2×2×2 k-mesh) on 16 vCPUs, summing to 25 min.", "r²SCAN DFPT permittivity and Born charges with their ground state (20 atoms, 40 k-points, further k-points of its own for the field's response): 51 s on 16 vCPUs (AMD EPYC).", "phono3py and FourPhonon, phonon Boltzmann transport with three-phonon scattering and randomly sampled four-phonon processes, after a fit of force constants to given forces (20 atoms, 325 three-phonon q-points): 3.4 min on 16 vCPUs (AMD EPYC).", "Together these used 7.8 vCPU-hours."]}}